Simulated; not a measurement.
{"material": "R-3m GeSb₂Te₄(0001) on P-3m1 MgO₂H₂(0001)", "family": "junctions of semiconductors and insulators", "design": {"substrate": "MgO2H2", "film": "GeSb2Te4", "fit": 1}, "method": "One abrupt interface between two stoichiometric slabs in vacuum, at 0 K, with the film strained to the substrate. Indices are on the axes of each space group's standard setting. Each crystal was relaxed beforehand in r²SCAN+rVV10 in VASP. The learned potential PET-MAD ranked its faces and endings, and with D3 chose the arrangement, and but for magnetic metals and some other magnets set the film's thinning and inner displacements and each slab's far face, which DFT holds as they are. r²SCAN+rVV10 in our DFT code (PAW, 480 eV, dipole correction) relaxed up to 6 Å on each side of the interface, and the same atoms of each slab alone, for up to three pairs of endings. The values are those of the pair with the highest work of separation less the cost of its two cuts, which is the potential's less what the bare slabs gain in DFT. Band edges are those of the unstrained bulk crystals in HSE06, plus any spin–orbit shift, lined up by the atoms' potentials in each slab's middle, and followed to the interface along any field there. The spin–orbit shifts of GeSb₂Te₄ are HSE06's own, on that build. They're how far the whole zone's edges move, against the mean potential, when the coupling is turned on.", "check_against_measurements": {"summary": "The valence offsets were compared with published measurements on 103 pairs, whatever face was measured, and the conduction offsets on 40, many of them derived from measured gaps. They were 0.91 and 0.93 eV off (root mean square). Half of the valence offsets were within 0.38 eV, but 19 missed by over 1 eV, and the worst by 3.9 eV. Sorted afterwards, those with a face that is said to be made neutral by a partly filled plane, or with a warning of a field, did no better than predicting no change, and those with a gap of over 6 eV were about 1.2 eV off. The work and the dipole are unchecked. About a fifth of the library was added after this comparison: most of its magnets, ordered alloys and semimetals, every crystal of over 24 atoms, and those with Pr, Nd or a noble gas.", "properties": {"valence offset": {"bar": "missed, with a mean error in a change of 0.92 eV, against a bar of 0.35 and 1.76 for predicting no change", "least_change_taken_as_resolved": "0.95 eV"}, "conduction offset": {"bar": "missed, with a mean error in a change of 0.70 eV, against a bar of 0.35 and 1.42 for predicting no change", "least_change_taken_as_resolved": "0.95 eV"}}}, "known_limit": "Our DFT code often warns that a k-mesh, which is shifted off Γ, lacks the crystal's symmetry. For 107 bulk crystals with that warning, the HSE06 gaps were within 0.1 eV of VASP's. Its effect on the slabs is untested.", "warnings": ["GeSb₂Te₄ is a small ordered cell, which stands for a crystal whose mixed atoms are usually disordered. Its gap and band edges may differ from a random one's by a few tenths of an eV.", "Nothing tests how far the two crystals would react in time, or whether this interface could be grown. Other faces, endings or oxygen contents can give very different values."], "caution": "Some of these results are doubtful; see the notes after them.", "substrate": {"formula": "MgO2H2", "space_group": "P-3m1", "lattice_lengths_A": [3.12, 3.12, 4.574], "face": "(0001)", "cells_in_the_ending": 1, "outer_planes_before_relaxing": "H, O at 1.0 Å, Mg at 2.0 Å", "on_the_relaxed_bare_face": "each element's outermost atom lies at a depth of 0.0 Å for H, 1.0 Å for O and 2.0 Å for Mg", "hse06_gap_eV": 6.54, "r2scan_rvv10_gap_without_spin_orbit_coupling_eV": 5.34, "spin_orbit_coupling_included": false, "bare_ionisation_energy_eV": 5.52, "bare_electron_affinity_eV": -1.03}, "film": {"formula": "GeSb2Te4", "space_group": "R-3m", "lattice_lengths_A": [4.26, 4.26, 41.25], "face": "(0001)", "cells_in_the_ending": 1, "outer_planes_before_relaxing": "Te, Sb at 1.7 Å", "on_the_relaxed_bare_face": "each element's outermost atom lies at a depth of 0.0 Å for Te, 1.8 Å for Sb and 5.5 Å for Ge", "note": "The lattice lengths are the unstrained crystal's, and the bare levels the strained film's.", "hse06_gap_eV": 0.12, "r2scan_rvv10_gap_without_spin_orbit_coupling_eV": 0.31, "spin_orbit_coupling_included": true, "bare_ionisation_energy_eV": 4.45, "bare_electron_affinity_eV": 4.32}, "fit": "4 cells of GeSb₂Te₄(0001) on 7 of MgO₂H₂(0001), with [2-1-10] along [5-4-10], in 59.0 Å² and 196 atoms; the film is strained by −3.1% and −3.1% in the plane and +3.3% along its normal", "values": {"valence_offset_eV": 1.3, "conduction_offset_eV": -5.12, "work_of_separation_J_per_m2": 0.24, "shortest_distance_across_A": 2.62, "interface_dipole_eV": 0.23, "alignment": "straddling (type I), with the lower conduction edge in GeSb₂Te₄ and the higher valence edge in GeSb₂Te₄"}, "standard_errors": {}, "definitions": {"valence_offset_eV": "The film's valence edge less the substrate's.", "conduction_offset_eV": "The film's conduction edge less the substrate's.", "work_of_separation_J_per_m2": "The energy to part the interface into two relaxed slabs, with the film still strained.", "shortest_distance_across_A": "The shortest distance between an atom of the substrate and one of the film.", "interface_dipole_eV": "How far joining raises the film's levels against the substrate's, from where a common vacuum level puts them."}, "search": ["the learned potential PET-MAD, with D3's dispersion, relaxed 32 placings, and has a work of separation of 0.37 J/m² for this one", "MgO₂H₂ ends, before relaxing and in one cell of its face, in H, O at 1.0 Å, Mg at 2.0 Å", "GeSb₂Te₄ ends, before relaxing and in one cell of its face, in Te, Sb at 1.7 Å"], "other_endings": [], "bonding": "shortest distance across 2.62 Å (Te–H, the film's atom first); contacts within 1.17 times their covalent radii and 0.7 Å of both atoms' shortest: none", "structure": {"cell_A": [[-1.56, 8.105, 0.0], [-6.239, -5.404, 0.0], [0.0, 0.0, 60.48]], "symbols": "H O Mg O H H O Mg O H H O Mg O H H O Mg O H H O Mg O H H O Mg O H H O Mg O H H O Mg O H H O Mg O H H O Mg O H H O Mg O H H O Mg O H H O Mg O H H O Mg O H H O Mg O H H O Mg O H H O Mg O H H O Mg O H H O Mg O H H O Mg O H H O Mg O H H O Mg O H H O Mg O H H O Mg O H H O Mg O H H O Mg O H H O Mg O H H O Mg O H Te Sb Te Ge Te Sb Te Te Sb Te Ge Te Sb Te Te Sb Te Ge Te Sb Te Te Sb Te Ge Te Sb Te Te Sb Te Ge Te Sb Te Te Sb Te Ge Te Sb Te Te Sb Te Ge Te Sb Te Te Sb Te Ge Te Sb Te", "substrate_atoms": 140, "positions_from_the_learned_potential_A": [[-3.11, -1.81, 7.44], [-3.11, -1.81, 8.39], [-4.68, -2.71, 9.42], [-4.67, -0.91, 10.46], [-4.68, -0.9, 11.42], [-3.12, -1.8, 12.04], [-3.12, -1.8, 13.01], [-4.68, -2.7, 14.05], [-4.68, -0.9, 15.08], [-4.68, -0.9, 16.05], [-3.12, -1.8, 16.62], [-3.12, -1.8, 17.58], [-4.68, -2.7, 18.62], [-4.68, -0.9, 19.66], [-4.67, -0.9, 20.62], [-3.1, -1.79, 21.25], [-3.12, -1.8, 22.21], [-4.68, -2.7, 23.26], [-4.68, -0.91, 24.27], [-4.7, -0.92, 25.23], [-4.67, 0.89, 7.44], [-4.67, 0.9, 8.39], [-6.23, -0.0, 9.42], [-6.23, 1.8, 10.46], [-6.24, 1.8, 11.42], [-4.68, 0.9, 12.04], [-4.68, 0.9, 13.01], [-6.24, 0.0, 14.05], [-6.24, 1.8, 15.08], [-6.24, 1.8, 16.05], [-4.68, 0.9, 16.62], [-4.68, 0.9, 17.58], [-6.24, 0.0, 18.62], [-6.24, 1.8, 19.66], [-6.25, 1.8, 20.62], [-4.68, 0.91, 21.25], [-4.68, 0.9, 22.21], [-6.24, -0.0, 23.28], [-6.24, 1.8, 24.27], [-6.25, 1.82, 25.23], [-1.55, 0.89, 7.44], [-1.55, 0.9, 8.39], [-3.12, -0.0, 9.42], [-3.11, 1.8, 10.46], [-3.12, 1.8, 11.42], [-1.56, 0.9, 12.04], [-1.56, 0.9, 13.01], [-3.12, 0.0, 14.05], [-3.12, 1.8, 15.08], [-3.12, 1.8, 16.05], [-1.56, 0.9, 16.62], [-1.56, 0.9, 17.58], [-3.12, 0.0, 18.62], [-3.12, 1.8, 19.66], [-3.12, 1.81, 20.62], [-1.58, 0.9, 21.23], [-1.56, 0.9, 22.19], [-3.12, -0.0, 23.28], [-3.11, 1.8, 24.27], [-3.1, 1.79, 25.22], [-3.11, 3.59, 7.44], [-3.11, 3.6, 8.39], [-4.68, 2.7, 9.42], [-4.67, 4.5, 10.46], [-4.68, 4.5, 11.42], [-3.12, 3.6, 12.04], [-3.12, 3.6, 13.01], [-4.68, 2.7, 14.05], [-4.68, 4.5, 15.08], [-4.68, 4.5, 16.05], [-3.12, 3.6, 16.62], [-3.12, 3.6, 17.58], [-4.68, 2.7, 18.62], [-4.68, 4.5, 19.66], [-4.7, 4.51, 20.62], [-3.15, 3.62, 21.25], [-3.12, 3.6, 22.21], [-4.68, 2.7, 23.28], [-4.69, 4.51, 24.27], [-4.72, 4.52, 25.23], [-6.23, 3.59, 7.44], [-6.23, 3.6, 8.39], [-7.79, 2.7, 9.42], [-6.23, -3.61, 10.46], [-6.24, -3.61, 11.42], [-6.24, 3.6, 12.04], [-6.24, 3.6, 13.01], [0.0, 0.0, 14.05], [-6.24, -3.6, 15.08], [-6.24, -3.6, 16.05], [-6.24, 3.6, 16.62], [-6.24, 3.6, 17.58], [0.0, 0.0, 18.62], [-6.24, -3.6, 19.66], [-6.24, -3.6, 20.62], [-6.23, 3.59, 21.23], [-6.23, 3.6, 22.19], [-7.8, 2.7, 23.26], [-6.24, -3.6, 24.23], [-6.24, -3.6, 25.19], [-6.23, -1.81, 7.44], [-6.23, -1.81, 8.39], [-1.56, 2.7, 9.42], [-1.55, 4.5, 10.46], [-1.56, 4.5, 11.42], [-6.24, -1.8, 12.04], [-6.24, -1.8, 13.01], [-1.56, 2.7, 14.05], [-1.56, 4.5, 15.08], [-1.56, 4.5, 16.05], [-6.24, -1.8, 16.62], [-6.24, -1.8, 17.58], [-1.56, 2.7, 18.62], [-1.56, 4.5, 19.66], [-1.57, 4.49, 20.62], [-6.23, -1.78, 21.23], [-6.24, -1.8, 22.19], [-1.56, 2.7, 23.26], [-1.56, 4.49, 24.27], [-1.57, 4.46, 25.23], [-1.55, 6.29, 7.44], [-1.55, 6.3, 8.39], [-3.12, 5.4, 9.42], [-1.55, -0.91, 10.46], [-1.56, -0.9, 11.42], [-1.56, 6.3, 12.04], [-1.56, 6.3, 13.01], [-3.12, 5.4, 14.05], [-1.56, -0.9, 15.08], [-1.56, -0.9, 16.05], [-1.56, 6.3, 16.62], [-1.56, 6.3, 17.58], [-3.12, 5.4, 18.62], [-1.56, -0.9, 19.66], [-1.54, -0.89, 20.62], [-1.56, 6.28, 21.25], [-1.56, 6.3, 22.21], [-3.12, 5.4, 23.29], [-1.55, -0.9, 24.27], [-1.53, -0.88, 25.23], [-2.34, 1.35, 53.04], [-6.23, -3.6, 51.29], [-0.78, -0.45, 49.21], [-2.33, 1.34, 47.51], [-6.24, -3.61, 45.77], [-1.56, 3.6, 43.7], [-2.34, 1.35, 41.94], [-6.24, -3.61, 38.87], [-0.77, -0.46, 37.12], [-2.34, 1.34, 35.04], [-6.23, -3.61, 33.31], [-1.56, 3.6, 31.59], [-2.34, 1.34, 29.54], [-6.23, -3.61, 27.81], [-6.24, 2.7, 53.04], [-3.89, 3.15, 51.29], [-4.68, 0.9, 49.21], [-6.23, 2.7, 47.51], [-3.9, 3.15, 45.77], [-3.9, -3.16, 43.7], [-6.24, 2.7, 41.94], [-3.9, 3.15, 38.87], [-4.67, 0.89, 37.12], [-6.24, 2.7, 35.04], [-3.89, 3.15, 33.31], [-3.9, -3.16, 31.58], [-6.22, 2.69, 29.53], [-3.9, 3.15, 27.75], [-3.12, 5.4, 53.04], [-7.01, 0.45, 51.29], [-1.56, 3.6, 49.21], [-3.11, 5.4, 47.51], [-7.02, 0.44, 45.77], [-0.78, -0.46, 43.7], [-3.12, 5.4, 41.94], [-7.02, 0.44, 38.87], [-1.55, 3.6, 37.12], [-3.12, 5.4, 35.04], [-7.01, 0.44, 33.31], [-0.78, -0.45, 31.58], [-3.11, 5.4, 29.5], [-7.01, 0.44, 27.75], [-5.46, -1.35, 53.04], [-3.11, -0.9, 51.29], [-3.9, -3.16, 49.21], [-5.45, -1.36, 47.51], [-3.12, -0.91, 45.77], [-4.68, 0.9, 43.7], [-5.46, -1.36, 41.94], [-3.12, -0.91, 38.87], [-3.89, -3.16, 37.12], [-5.46, -1.36, 35.04], [-3.11, -0.91, 33.31], [-4.68, 0.9, 31.61], [-5.45, -1.34, 29.54], [-3.11, -0.9, 27.75]], "relaxed_positions_A": [[-3.11, -1.81, 7.44], [-3.11, -1.81, 8.39], [-4.68, -2.71, 9.42], [-4.67, -0.91, 10.46], [-4.68, -0.9, 11.42], [-3.12, -1.8, 12.04], [-3.12, -1.8, 13.01], [-4.68, -2.7, 14.05], [-4.68, -0.9, 15.08], [-4.68, -0.9, 16.05], [-3.12, -1.8, 16.62], [-3.12, -1.8, 17.58], [-4.68, -2.7, 18.62], [-4.68, -0.9, 19.66], [-4.67, -0.9, 20.62], [-3.1, -1.78, 21.25], [-3.12, -1.8, 22.21], [-4.68, -2.7, 23.23], [-4.69, -0.91, 24.28], [-4.72, -0.92, 25.24], [-4.67, 0.89, 7.44], [-4.67, 0.9, 8.39], [-6.23, -0.0, 9.42], [-6.23, 1.8, 10.46], [-6.24, 1.8, 11.42], [-4.68, 0.9, 12.04], [-4.68, 0.9, 13.01], [-6.24, 0.0, 14.05], [-6.24, 1.8, 15.08], [-6.24, 1.8, 16.05], [-4.68, 0.9, 16.62], [-4.68, 0.9, 17.58], [-6.24, 0.0, 18.62], [-6.24, 1.8, 19.66], [-6.24, 1.8, 20.62], [-4.68, 0.9, 21.26], [-4.68, 0.9, 22.22], [-6.24, -0.0, 23.26], [-6.24, 1.81, 24.28], [-6.24, 1.84, 25.24], [-1.55, 0.89, 7.44], [-1.55, 0.9, 8.39], [-3.12, -0.0, 9.42], [-3.11, 1.8, 10.46], [-3.12, 1.8, 11.42], [-1.56, 0.9, 12.04], [-1.56, 0.9, 13.01], [-3.12, 0.0, 14.05], [-3.12, 1.8, 15.08], [-3.12, 1.8, 16.05], [-1.56, 0.9, 16.62], [-1.56, 0.9, 17.58], [-3.12, 0.0, 18.62], [-3.12, 1.8, 19.66], [-3.12, 1.81, 20.62], [-1.58, 0.89, 21.23], [-1.57, 0.89, 22.19], [-3.12, -0.0, 23.26], [-3.11, 1.8, 24.28], [-3.09, 1.78, 25.24], [-3.11, 3.59, 7.44], [-3.11, 3.6, 8.39], [-4.68, 2.7, 9.42], [-4.67, 4.5, 10.46], [-4.68, 4.5, 11.42], [-3.12, 3.6, 12.04], [-3.12, 3.6, 13.01], [-4.68, 2.7, 14.05], [-4.68, 4.5, 15.08], [-4.68, 4.5, 16.05], [-3.12, 3.6, 16.62], [-3.12, 3.6, 17.58], [-4.68, 2.7, 18.62], [-4.68, 4.5, 19.66], [-4.7, 4.52, 20.62], [-3.16, 3.61, 21.25], [-3.13, 3.6, 22.21], [-4.68, 2.7, 23.26], [-4.69, 4.51, 24.28], [-4.72, 4.55, 25.24], [-6.23, 3.59, 7.44], [-6.23, 3.6, 8.39], [-7.79, 2.7, 9.42], [-6.23, -3.61, 10.46], [-6.24, -3.61, 11.42], [-6.24, 3.6, 12.04], [-6.24, 3.6, 13.01], [0.0, 0.0, 14.05], [-6.24, -3.6, 15.08], [-6.24, -3.6, 16.05], [-6.24, 3.6, 16.62], [-6.24, 3.6, 17.58], [0.0, 0.0, 18.62], [-6.24, -3.6, 19.66], [-6.24, -3.6, 20.62], [-6.22, 3.59, 21.23], [-6.23, 3.6, 22.19], [-7.8, 2.7, 23.23], [-6.24, -3.6, 24.23], [-6.24, -3.6, 25.19], [-6.23, -1.81, 7.44], [-6.23, -1.81, 8.39], [-1.56, 2.7, 9.42], [-1.55, 4.5, 10.46], [-1.56, 4.5, 11.42], [-6.24, -1.8, 12.04], [-6.24, -1.8, 13.01], [-1.56, 2.7, 14.05], [-1.56, 4.5, 15.08], [-1.56, 4.5, 16.05], [-6.24, -1.8, 16.62], [-6.24, -1.8, 17.58], [-1.56, 2.7, 18.62], [-1.56, 4.5, 19.66], [-1.57, 4.48, 20.62], [-6.24, -1.78, 21.23], [-6.24, -1.79, 22.19], [-1.56, 2.7, 23.23], [-1.56, 4.49, 24.28], [-1.58, 4.45, 25.24], [-1.55, 6.29, 7.44], [-1.55, 6.3, 8.39], [-3.12, 5.4, 9.42], [-1.55, -0.91, 10.46], [-1.56, -0.9, 11.42], [-1.56, 6.3, 12.04], [-1.56, 6.3, 13.01], [-3.12, 5.4, 14.05], [-1.56, -0.9, 15.08], [-1.56, -0.9, 16.05], [-1.56, 6.3, 16.62], [-1.56, 6.3, 17.58], [-3.12, 5.4, 18.62], [-1.56, -0.9, 19.66], [-1.54, -0.9, 20.62], [-1.55, 6.27, 21.25], [-1.56, 6.3, 22.21], [-3.12, 5.4, 23.26], [-1.55, -0.9, 24.28], [-1.5, -0.89, 25.24], [-2.33, 1.37, 53.04], [-6.22, -3.58, 51.28], [-0.77, -0.43, 49.21], [-2.32, 1.37, 47.5], [-6.23, -3.59, 45.76], [-1.55, 3.62, 43.69], [-2.33, 1.37, 41.93], [-6.23, -3.59, 38.87], [-0.76, -0.44, 37.11], [-2.33, 1.37, 35.04], [-6.22, -3.59, 33.3], [-1.56, 3.59, 31.58], [-2.33, 1.37, 29.53], [-6.24, -3.62, 27.81], [-6.23, 2.72, 53.04], [-3.88, 3.17, 51.28], [-4.67, 0.92, 49.21], [-6.22, 2.72, 47.5], [-3.89, 3.17, 45.76], [-3.89, -3.14, 43.69], [-6.23, 2.72, 41.93], [-3.89, 3.17, 38.87], [-4.66, 0.92, 37.11], [-6.23, 2.72, 35.04], [-3.88, 3.17, 33.3], [-3.89, -3.16, 31.58], [-6.21, 2.72, 29.53], [-3.9, 3.14, 27.75], [-3.11, 5.42, 53.04], [-7.0, 0.47, 51.28], [-1.55, 3.62, 49.21], [-3.1, 5.42, 47.5], [-7.01, 0.47, 45.76], [-0.77, -0.43, 43.69], [-3.11, 5.42, 41.93], [-7.01, 0.46, 38.87], [-1.54, 3.62, 37.11], [-3.11, 5.42, 35.04], [-7.0, 0.46, 33.3], [-0.78, -0.46, 31.58], [-3.1, 5.42, 29.5], [-7.01, 0.43, 27.75], [-5.45, -1.33, 53.04], [-3.1, -0.88, 51.28], [-3.89, -3.14, 49.21], [-5.44, -1.34, 47.5], [-3.11, -0.89, 45.76], [-4.67, 0.92, 43.69], [-5.45, -1.33, 41.93], [-3.11, -0.89, 38.87], [-3.88, -3.14, 37.11], [-5.45, -1.34, 35.04], [-3.1, -0.89, 33.3], [-4.67, 0.89, 31.6], [-5.44, -1.32, 29.53], [-3.12, -0.91, 27.75]], "largest_force_eV_per_A": 0.015}, "notes_on_the_results": {"warnings": ["Spin–orbit coupling may close or invert GeSb₂Te₄'s gap, so its edges may be out by a few tenths of an eV.", "The comparison with measurements had no search of the whole zone, and took every spin–orbit shift from r²SCAN, so it doesn't test how the edges of GeSb₂Te₄ are found here."]}, "run_times": ["structure search with the learned potential PET-MAD and D3 (196 atoms): 772 s on 16 vCPUs (AMD EPYC).", "r²SCAN+rVV10 potentials and edges of a bulk crystal in our DFT code, 2 runs (5 to 7 atoms): 3 to 18 s each on 16 vCPUs (AMD EPYC, Intel Xeon).", "HSE06 band edges of a bulk crystal in our DFT code, 2 runs (5 to 7 atoms): 7 to 31 s each on 16 vCPUs (AMD EPYC).", "r²SCAN+rVV10 relaxation of a slab in our DFT code, 3 runs (56 to 196 atoms): 28 to 672 s each on 16 vCPUs (AMD EPYC, Intel Xeon).", "r²SCAN+rVV10 single point of a slab in our DFT code, 3 runs (56 to 196 atoms): 43 to 464 s each on 16 vCPUs (AMD EPYC, Intel Xeon).", "HSE06 band edges of MgO₂H₂, at listed points and over the zone, in our DFT code (5 atoms): 18 s on 16 vCPUs (Intel Xeon).", "HSE06 band edges of GeSb₂Te₄, at listed points and over the zone, in our DFT code (7 atoms): 35 s on 16 vCPUs (Intel Xeon).", "HSE06 band edges of GeSb₂Te₄ over the zone, without and with spin–orbit coupling, each started from r²SCAN, in our DFT code (7 atoms): 131 s on 16 vCPUs (Intel Xeon)."]}